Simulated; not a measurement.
{"material": "P6₃mc MoN(10-10) on P-43m Cu₃TaSe₄(100)", "family": "metals on semiconductors and insulators", "design": {"substrate": "Cu3TaSe4", "film": "MoN", "fit": 1}, "method": "One abrupt interface between two stoichiometric slabs in vacuum, at 0 K, with the film strained to the substrate. Indices are on the axes of each space group's standard setting. Each crystal was relaxed beforehand in r²SCAN+rVV10 in VASP. The learned potential PET-MAD ranked its faces and endings, and with D3 chose the arrangement, and but for magnetic metals and some other magnets set the film's thinning and inner displacements and each slab's far face, which DFT holds as they are. r²SCAN+rVV10 in our DFT code (PAW, 480 eV, dipole correction) relaxed up to 6 Å on each side of the interface, and the same atoms of each slab alone, for up to three pairs of endings. The values are those of the pair with the highest work of separation less the cost of its two cuts, which is the potential's less what the bare slabs gain in DFT. That pair's bare substrate is then looked up in a table, made once beforehand, of the slabs that this library's calculations relaxed for the same cut of that face. The lowest in the same cell and on the same k-mesh is taken, unless one on another mesh, or in a smaller cell that tiles this one, is clearly lower. Any with more paired anions is passed over. The table's slab is run as it stands, in this cell and on this k-mesh, and here it's 0.20 J/m² lower than the search's own. So the work of separation, the substrate's bare levels and the dipole are that slab's. The field that carries the joined cell's band edges to the interface is still fitted with the search's own slab. That pair's bare film is then compared, by its shape, with a table, made once beforehand, of the substrates that this library's calculations relaxed for the same cut of its face. Here the most like of them lies clearly above the lowest in a cell that tiles this one, of those with no more paired anions. So the film is also started from that lowest slab, strained to fit, and relaxed and run in the same way as the search's. It ends 0.24 J/m² lower, so the work of separation, the film's bare levels and the dipole are that film's. Band edges are those of the unstrained bulk crystals in HSE06, plus any spin–orbit shift, lined up by the atoms' potentials in each slab's middle, and followed to the interface along any field there. The spin–orbit shifts of Cu₃TaSe₄ are from r²SCAN in VASP.", "check_against_measurements": {"summary": "The barriers were compared with published measurements on 249 pairs, whatever face was measured and with a pair's two barriers related by its measured gap, and were 0.45 eV off for electrons and 0.53 for holes (root mean square), with the largest misses on wide gaps. Their differences between two substrates under one metal beat predicting none, though for electrons only narrowly without the gaps of over 5 eV, but those between two metals on one substrate didn't: they were 0.44 eV off against 0.38, though 70% of those measured at 0.2 eV or more had the right sign. The works were compared with those of 62 pairs, mostly from liquid drops on ceramics or glass and then raised by 28% (the median by which the solid metals' calculated surface energies exceed their liquids' measured surface tensions), and were 0.76 J/m² too high on average, most of all on nitrides, SiC and diamond, and their differences were worse than predicting none (1.04 against 0.54 J/m²). The dipole is unchecked. Where two metals' barriers were calculated to differ by 0.65 eV or more, the measured difference was typically a third of that, so a ranking of metals is the calculation's, and may not hold in real contacts. The 25 electron barriers that were calculated at 0.6 eV or less, with 1.5 eV or more for holes, were 0.5 eV too low on average. About a fifth of the library was added after this comparison: most of its magnets, ordered alloys and semimetals, every crystal of over 24 atoms, and those with Pr, Nd or a noble gas. Eleven electron barriers with those metals, seven of them Cr's, were then 0.77 eV off, or 0.43 without Cr on BN, which was 2.2 eV too low. Three more were stopped unfinished.", "properties": {"electron barrier": {"bar": "missed, with an error in a change of substrate of 0.63 eV, against a bar of 0.40 and 1.31 for predicting no change", "least_change_taken_as_resolved": "0.65 eV"}, "hole barrier": {"bar": "missed, with an error in a change of substrate of 0.80 eV, against a bar of 0.40 and 1.71 for predicting no change", "least_change_taken_as_resolved": "0.8 eV"}}, "failed": {"a barrier's change between two metals on one substrate": "an error of 0.44 eV, against a bar of 0.40 and 0.38 for predicting no change", "work of separation": "an error in a change of 1.04 J/m², against a bar of 0.45 and 0.54 for predicting no change"}}, "known_limit": "Against measurements of liquid metals on crystals with a gap, this method's works of separation did worse than predicting no change. They are those of ideal, clean faces, and can be many times the measured ones, above all on diamond, SiC and nitrides.", "warnings": ["Nothing tests how far the two crystals would react in time, or whether this interface could be grown. Other faces, endings or oxygen contents can give very different values."], "caution": "Some of these results are doubtful; see the notes after them.", "substrate": {"formula": "Cu3TaSe4", "space_group": "P-43m", "lattice_lengths_A": [5.619, 5.619, 5.619], "face": "(100)", "cells_in_the_ending": 2, "outer_planes_before_relaxing": "Cu, Se₄ at 1.4 Å, Cu₄Ta₂ at 2.8 Å", "on_the_relaxed_bare_face": "each element's outermost atom lies at a depth of 0.0 Å for Se, 1.4 Å for Cu and 1.5 Å for Ta", "hse06_gap_eV": 2.39, "r2scan_rvv10_gap_without_spin_orbit_coupling_eV": 1.74, "spin_orbit_coupling_included": true, "bare_ionisation_energy_eV": 6.19, "bare_electron_affinity_eV": 3.8}, "film": {"formula": "MoN", "space_group": "P6_3mc", "lattice_lengths_A": [5.733, 5.733, 5.637], "face": "(10-10)", "cells_in_the_ending": 1, "outer_planes_before_relaxing": "N₂, Mo₄ at 0.8 Å, N₂ at 1.7 Å, N₂ at 2.5 Å", "on_the_relaxed_bare_face": "each element's outermost atom lies at a depth of 0.0 Å for N and 0.8 Å for Mo", "note": "The lattice lengths are the unstrained crystal's, and the bare levels the strained film's.", "bare_work_function_eV": 4.84}, "fit": "2 cells of MoN(10-10) on 2 of Cu₃TaSe₄(100), with [1-21-3] along [011], in 63.2 Å² and 160 atoms; the film is strained by −0.3% and −2.0% in the plane and +1.8% along its normal", "values": {"electron_barrier_eV": 1.11, "hole_barrier_eV": 1.28, "work_of_separation_J_per_m2": 0.57, "shortest_distance_across_A": 2.76, "interface_dipole_eV": -0.08}, "standard_errors": {}, "definitions": {"electron_barrier_eV": "The substrate's conduction edge less the Fermi level.", "hole_barrier_eV": "The Fermi level less the substrate's valence edge.", "work_of_separation_J_per_m2": "The energy to part the interface into two relaxed slabs, with the film still strained.", "shortest_distance_across_A": "The shortest distance between an atom of the substrate and one of the film.", "interface_dipole_eV": "How far joining raises the film's levels against the substrate's, from where a common vacuum level puts them."}, "search": ["the learned potential PET-MAD, with D3's dispersion, relaxed 32 placings of 2 pairs of endings, and has a work of separation of 1.28 J/m² for this one, against its own bare slabs", "Cu₃TaSe₄(100) is made neutral by a partly filled outer plane, and ends, before relaxing and in 2 cells of its face, in Cu, Se₄ at 1.4 Å, Cu₄Ta₂ at 2.8 Å", "MoN ends, before relaxing and in one cell of its face, in N₂, Mo₄ at 0.8 Å, N₂ at 1.7 Å, N₂ at 2.5 Å"], "other_endings": ["with MoN ending in another arrangement of the same planes, the search's own cells rank 0.01 J/m² behind in the same DFT, and that pair was taken no further", "another pair of endings ties with the first, in this ranking or in the potential's alone, so its values could have come first"], "bonding": "shortest distance across 2.76 Å (Mo–Cu, the film's atom first); contacts within 1.17 times their covalent radii and 0.7 Å of both atoms' shortest: Mo–Cu 6.3 per nm² at 2.76–2.82 Å, Mo–Se 3.2 per nm² at 3.08–3.15 Å", "structure": {"cell_A": [[5.619, 5.619, 0.0], [-5.619, 5.619, 0.0], [0.0, 0.0, 50.4]], "symbols": "Cu Se Se Se Se Cu Cu Ta Cu Cu Ta Se Se Se Se Cu Cu Se Se Se Se Cu Cu Ta Cu Cu Ta Se Se Se Se Cu Cu Se Se Se Se Cu Cu Ta Cu Cu Ta Se Se Se Se Cu Cu Se Se Se Se Cu Cu Ta Cu Cu Ta Se Se Se Se Cu N N Mo Mo Mo Mo N N N N Mo Mo Mo Mo N N N N Mo Mo Mo Mo N N N N Mo Mo Mo Mo N N N N Mo Mo Mo Mo N N N N Mo Mo Mo Mo N N N N Mo Mo Mo Mo N N N N Mo Mo Mo Mo N N N N Mo Mo Mo Mo N N N N Mo Mo Mo Mo N N N N Mo Mo Mo Mo N N N N Mo Mo Mo Mo N N", "substrate_atoms": 64, "positions_from_the_learned_potential_A": [[2.8, 2.81, 6.73], [4.24, 4.24, 7.85], [1.37, 1.38, 7.86], [-1.39, 4.23, 7.82], [1.39, 7.01, 7.81], [0.0, 8.36, 9.25], [2.74, 5.62, 9.25], [2.81, 2.81, 9.3], [-0.0, 2.87, 9.25], [-2.76, 5.61, 9.25], [2.81, 8.43, 9.15], [1.39, 4.22, 10.69], [-1.4, 7.01, 10.69], [1.41, 9.82, 10.61], [4.2, 7.03, 10.61], [-2.81, 8.43, 12.05], [2.81, 8.43, 12.05], [4.22, 4.22, 13.45], [-4.22, 7.02, 13.45], [-1.4, 4.22, 13.45], [1.4, 7.02, 13.45], [-0.0, 8.43, 14.86], [2.81, 5.62, 14.86], [-2.81, 8.43, 14.86], [0.0, 2.81, 14.86], [-2.81, 5.62, 14.86], [2.81, 8.43, 14.86], [1.4, 4.22, 16.27], [-1.4, 7.02, 16.27], [-4.22, 4.22, 16.27], [-1.4, 1.4, 16.27], [-2.81, 8.43, 17.67], [2.81, 8.43, 17.67], [4.22, 4.22, 19.07], [-4.22, 7.02, 19.07], [-1.4, 4.22, 19.07], [1.4, 7.02, 19.07], [-0.0, 8.43, 20.48], [2.81, 5.62, 20.48], [-2.81, 8.43, 20.48], [0.0, 2.81, 20.48], [-2.81, 5.62, 20.48], [2.81, 8.43, 20.48], [1.4, 4.22, 21.89], [-1.4, 7.02, 21.89], [-4.22, 4.22, 21.89], [-1.4, 1.4, 21.89], [2.81, 2.82, 23.3], [-2.8, 2.81, 23.26], [4.15, 4.27, 24.73], [-4.16, 7.0, 24.73], [-1.35, 4.24, 24.64], [1.4, 6.99, 24.65], [0.0, 8.43, 26.0], [2.7, 5.62, 26.2], [2.82, 2.82, 26.16], [0.01, 2.82, 26.06], [-2.67, 5.65, 26.14], [-2.81, 2.83, 26.0], [1.36, 4.1, 27.61], [-1.32, 7.13, 27.57], [-4.24, 4.25, 27.38], [-1.4, 1.44, 27.48], [2.72, 8.47, 28.71], [-1.51, 2.8, 43.65], [1.3, 8.49, 43.67], [-0.05, 7.18, 42.92], [-2.98, 7.18, 42.91], [-2.89, 4.2, 42.88], [-0.14, 4.2, 42.88], [-1.51, 5.7, 42.37], [-4.32, 5.64, 42.35], [-0.11, 2.83, 41.34], [2.7, 8.44, 41.33], [-1.52, 4.29, 40.62], [1.29, 9.9, 40.61], [1.28, 7.03, 40.49], [-1.5, 7.04, 40.47], [-0.11, 5.59, 39.66], [-2.92, 5.59, 39.67], [1.29, 2.89, 38.89], [-1.51, 2.97, 38.89], [-2.86, 7.09, 38.16], [-0.16, 7.09, 38.13], [-0.05, 4.28, 37.86], [-2.98, 4.28, 37.89], [1.3, 5.8, 37.13], [-1.53, 5.73, 37.13], [2.69, 8.36, 36.38], [-0.13, 2.75, 36.33], [1.32, 9.86, 35.62], [-1.58, 4.23, 35.63], [4.05, 7.04, 35.34], [1.32, 1.43, 35.34], [-2.93, 5.57, 34.6], [-0.13, 5.58, 34.63], [-1.53, 2.91, 33.84], [1.29, 8.6, 33.84], [-0.07, 7.09, 33.03], [-2.98, 7.09, 33.04], [-2.87, 4.24, 32.87], [-0.18, 4.24, 32.88], [-1.52, 5.78, 32.16], [-4.34, 5.67, 32.18], [-0.11, 2.84, 31.22], [2.71, 8.35, 31.37], [-1.6, 4.26, 30.62], [-4.23, 4.26, 30.59], [1.19, 6.96, 30.52], [-1.41, 6.94, 30.41], [-0.11, 5.51, 29.83], [-2.93, 5.72, 29.84], [-1.51, 8.42, 43.65], [1.3, 2.87, 43.67], [-0.05, 1.56, 42.92], [2.64, 7.18, 42.91], [2.73, 4.2, 42.88], [-0.14, 9.82, 42.88], [4.11, 5.7, 42.37], [1.3, 5.64, 42.35], [-0.11, 8.45, 41.34], [2.7, 2.82, 41.33], [4.1, 4.29, 40.62], [1.29, 4.28, 40.61], [1.28, 1.41, 40.49], [4.12, 7.04, 40.47], [5.51, 5.59, 39.66], [2.7, 5.59, 39.67], [1.29, 8.51, 38.89], [-1.51, 8.59, 38.89], [2.76, 7.09, 38.16], [-0.16, 1.47, 38.13], [-0.05, 9.9, 37.86], [2.64, 4.28, 37.89], [-4.32, 5.8, 37.13], [4.09, 5.73, 37.13], [2.69, 2.75, 36.38], [-0.13, 8.37, 36.33], [1.32, 4.24, 35.62], [4.04, 4.23, 35.63], [-1.57, 7.04, 35.34], [1.32, 7.05, 35.34], [2.69, 5.55, 34.6], [5.49, 5.58, 34.63], [-1.53, 8.52, 33.83], [1.29, 2.98, 33.83], [-0.07, 1.48, 33.03], [2.63, 7.08, 33.08], [2.75, 4.24, 32.85], [-0.18, 9.86, 32.87], [4.09, 5.77, 32.12], [1.29, 5.65, 32.18], [-0.12, 8.47, 31.22], [2.71, 2.76, 31.21], [4.04, 4.31, 30.61], [1.37, 4.31, 30.59], [1.21, 1.31, 30.55], [4.21, 6.99, 30.33], [-0.09, 11.14, 29.81], [2.68, 5.7, 29.81]], "relaxed_positions_A": [[2.8, 2.81, 6.73], [4.24, 4.24, 7.85], [1.37, 1.38, 7.86], [-1.39, 4.23, 7.82], [1.39, 7.01, 7.81], [0.0, 8.36, 9.25], [2.74, 5.62, 9.25], [2.81, 2.81, 9.3], [-0.0, 2.87, 9.25], [-2.76, 5.61, 9.25], [2.81, 8.43, 9.15], [1.39, 4.22, 10.69], [-1.4, 7.01, 10.69], [1.41, 9.82, 10.61], [4.2, 7.03, 10.61], [-2.81, 8.43, 12.05], [2.81, 8.43, 12.05], [4.22, 4.22, 13.45], [-4.22, 7.02, 13.45], [-1.4, 4.22, 13.45], [1.4, 7.02, 13.45], [0.0, 8.43, 14.86], [2.81, 5.62, 14.86], [-2.81, 8.43, 14.86], [0.0, 2.81, 14.86], [-2.81, 5.62, 14.86], [2.81, 8.43, 14.86], [1.4, 4.22, 16.27], [-1.4, 7.02, 16.27], [-4.22, 4.22, 16.27], [-1.4, 1.4, 16.27], [-2.81, 8.43, 17.67], [2.81, 8.43, 17.67], [4.22, 4.22, 19.07], [-4.22, 7.02, 19.07], [-1.4, 4.22, 19.07], [1.4, 7.02, 19.07], [0.0, 8.43, 20.48], [2.81, 5.62, 20.48], [-2.81, 8.43, 20.48], [0.0, 2.81, 20.48], [-2.81, 5.62, 20.48], [2.81, 8.43, 20.48], [1.4, 4.22, 21.89], [-1.4, 7.02, 21.89], [-4.22, 4.22, 21.89], [-1.4, 1.4, 21.89], [2.81, 2.81, 23.31], [-2.8, 2.82, 23.25], [4.17, 4.26, 24.73], [-4.18, 7.0, 24.73], [-1.37, 4.25, 24.64], [1.38, 7.01, 24.64], [-0.02, 8.42, 26.06], [2.71, 5.63, 26.16], [2.8, 2.83, 26.16], [0.0, 2.84, 26.07], [-2.7, 5.65, 26.15], [-2.81, 2.83, 25.99], [1.35, 4.16, 27.57], [-1.37, 7.12, 27.6], [-4.22, 4.22, 27.41], [-1.42, 1.45, 27.47], [2.68, 8.38, 28.78], [-1.5, 2.78, 43.84], [1.31, 8.47, 43.86], [-0.04, 7.16, 43.1], [-2.96, 7.16, 43.1], [-2.87, 4.18, 43.06], [-0.12, 4.18, 43.07], [-1.5, 5.68, 42.55], [-4.31, 5.63, 42.54], [-0.09, 2.81, 41.53], [2.71, 8.42, 41.52], [-1.5, 4.27, 40.81], [1.31, 9.88, 40.8], [1.29, 7.01, 40.67], [-1.49, 7.02, 40.66], [-0.09, 5.57, 39.84], [-2.91, 5.57, 39.86], [1.31, 2.87, 39.07], [-1.5, 2.95, 39.08], [-2.84, 7.07, 38.35], [-0.15, 7.07, 38.32], [-0.04, 4.26, 38.04], [-2.96, 4.26, 38.07], [1.32, 5.78, 37.32], [-1.51, 5.71, 37.32], [2.7, 8.34, 36.56], [-0.11, 2.73, 36.52], [1.34, 9.84, 35.81], [-1.56, 4.21, 35.81], [4.06, 7.02, 35.52], [1.33, 1.41, 35.53], [-2.92, 5.55, 34.79], [-0.11, 5.56, 34.83], [-1.52, 2.92, 34.04], [1.3, 8.53, 34.04], [-0.12, 7.03, 33.2], [-2.89, 7.04, 33.17], [-2.94, 4.21, 33.06], [-0.1, 4.2, 33.06], [-1.5, 5.67, 32.36], [-4.33, 5.68, 32.37], [-0.09, 2.83, 31.37], [2.71, 8.33, 31.56], [-1.59, 4.21, 30.8], [-4.22, 4.2, 30.75], [1.2, 6.96, 30.7], [-1.4, 6.91, 30.67], [-0.11, 5.51, 30.0], [-2.92, 5.66, 30.01], [-1.5, 8.4, 43.84], [1.31, 2.85, 43.86], [-0.04, 1.54, 43.1], [2.66, 7.16, 43.1], [2.75, 4.18, 43.06], [-0.12, 9.8, 43.07], [4.12, 5.68, 42.55], [1.31, 5.63, 42.54], [-0.09, 8.43, 41.53], [2.71, 2.8, 41.52], [4.12, 4.27, 40.81], [1.31, 4.26, 40.8], [1.29, 1.39, 40.67], [4.13, 7.02, 40.66], [5.53, 5.57, 39.84], [2.71, 5.57, 39.86], [1.31, 8.49, 39.07], [-1.5, 8.57, 39.08], [2.78, 7.07, 38.35], [-0.15, 1.45, 38.32], [-0.04, 9.88, 38.04], [2.66, 4.26, 38.07], [-4.3, 5.78, 37.32], [4.11, 5.71, 37.32], [2.7, 2.73, 36.56], [-0.11, 8.35, 36.52], [1.34, 4.22, 35.81], [4.06, 4.21, 35.81], [-1.56, 7.02, 35.52], [1.33, 7.03, 35.53], [2.7, 5.52, 34.8], [5.51, 5.56, 34.83], [-1.51, 8.53, 34.01], [1.3, 2.9, 34.02], [-0.13, 1.41, 33.21], [2.73, 7.04, 33.24], [2.68, 4.19, 33.04], [-0.07, 9.81, 33.06], [4.1, 5.66, 32.35], [1.31, 5.66, 32.37], [-0.11, 8.45, 31.37], [2.71, 2.74, 31.3], [4.06, 4.28, 30.83], [1.36, 4.28, 30.81], [1.2, 1.29, 30.74], [4.2, 6.96, 30.62], [-0.09, 11.13, 29.98], [2.71, 5.63, 30.0]], "largest_force_eV_per_A": 0.055}, "notes_on_the_results": {"warnings": ["Cu₃TaSe₄'s bare levels, and so the dipole, are those of its partly filled plane, and may be far from a real surface's. So may the line-up, where the crystals hardly bond.", "Alone, the slab of Cu₃TaSe₄ has rearranged, moving an atom of Cu by 4.0 Å. Its bare levels are that slab's, and the work is measured against it.", "Alone, the slab of MoN has rearranged, moving an atom of N by 1.4 Å. Its bare levels are that slab's, and the work is measured against it.", "The joined cell is the search's own, and wasn't started again from the lower bare slabs, so it may not be the lowest. A lower one would have a higher work, and could have another line-up and dipole.", "The comparison with measurements had each search's own bare slabs and joined cell, so it doesn't test a work that is found this way."]}, "run_times": ["structure search with the learned potential PET-MAD and D3 (160 atoms): 407 s on 16 vCPUs (AMD EPYC).", "r²SCAN+rVV10 potentials and edges of a bulk crystal in our DFT code (8 atoms): 5 s on 16 vCPUs (AMD EPYC).", "HSE06 band edges of a bulk crystal in our DFT code (8 atoms): 12 s on 16 vCPUs (AMD EPYC).", "r²SCAN+rVV10 relaxation of a slab in our DFT code, 5 runs (64 to 160 atoms): 104 to 1,210 s each on 16 vCPUs (AMD EPYC).", "r²SCAN+rVV10 single point of a slab in our DFT code, 5 runs (64 to 160 atoms): 58 to 532 s each on 16 vCPUs (AMD EPYC, Intel Xeon).", "r²SCAN+rVV10 single point of the table's slab in our DFT code (64 atoms): 102 s on 16 vCPUs (AMD EPYC).", "r²SCAN+rVV10 relaxation of the film that starts from the table's slab in our DFT code (96 atoms): 204 s on 16 vCPUs (Intel Xeon).", "r²SCAN+rVV10 single point of the film that starts from the table's slab in our DFT code (96 atoms): 117 s on 16 vCPUs (Intel Xeon).", "HSE06 band edges of Cu₃TaSe₄, at listed points and over the zone, in our DFT code (8 atoms): 18 s on 16 vCPUs (AMD EPYC)."]}